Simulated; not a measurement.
{"material": "P6₃/mmc Ho(0001) on P6₃/mmc WS₂(0001)", "family": "metals on semiconductors and insulators", "design": {"substrate": "WS2", "film": "Ho", "fit": 1}, "method": "One abrupt interface between two stoichiometric slabs in vacuum, at 0 K, with the film strained to the substrate. Indices are on the axes of each space group's standard setting. Each crystal was relaxed beforehand in r²SCAN+rVV10 in VASP. The learned potential PET-MAD ranked its faces and endings, and with D3 chose the arrangement, and but for magnetic metals and some other magnets set the film's thinning and inner displacements and each slab's far face, which DFT holds as they are. r²SCAN+rVV10 in our DFT code (PAW, 480 eV, dipole correction) relaxed up to 6 Å on each side of the interface, and the same atoms of each slab alone, for up to three pairs of endings. The values are those of the pair with the highest work of separation less the cost of its two cuts, which is the potential's less what the bare slabs gain in DFT. Band edges are those of the unstrained bulk crystals in HSE06, plus any spin–orbit shift from r²SCAN in VASP, lined up by the atoms' potentials in each slab's middle, and followed to the interface along any field there.", "check_against_measurements": {"summary": "The barriers were compared with published measurements on 249 pairs, whatever face was measured and with a pair's two barriers related by its measured gap, and were 0.45 eV off for electrons and 0.53 for holes (root mean square), with the largest misses on wide gaps. Their differences between two substrates under one metal beat predicting none, though for electrons only narrowly without the gaps of over 5 eV, but those between two metals on one substrate didn't: they were 0.44 eV off against 0.38, though 70% of those measured at 0.2 eV or more had the right sign. The works were compared with those of 62 pairs, mostly from liquid drops on ceramics or glass and then raised by 28% (the median by which the solid metals' calculated surface energies exceed their liquids' measured surface tensions), and were 0.76 J/m² too high on average, most of all on nitrides, SiC and diamond, and their differences were worse than predicting none (1.04 against 0.54 J/m²). The dipole is unchecked. Where two metals' barriers were calculated to differ by 0.65 eV or more, the measured difference was typically a third of that, so a ranking of metals is the calculation's, and may not hold in real contacts. The 25 electron barriers that were calculated at 0.6 eV or less, with 1.5 eV or more for holes, were 0.5 eV too low on average. About a fifth of the library was added after this comparison: most of its magnets, ordered alloys and semimetals, every crystal of over 24 atoms, and those with Pr, Nd or a noble gas. Eleven electron barriers with those metals, seven of them Cr's, were then 0.77 eV off, or 0.43 without Cr on BN, which was 2.2 eV too low. Three more were stopped unfinished.", "properties": {"electron barrier": {"bar": "missed, with an error in a change of substrate of 0.63 eV, against a bar of 0.40 and 1.31 for predicting no change", "least_change_taken_as_resolved": "0.65 eV"}, "hole barrier": {"bar": "missed, with an error in a change of substrate of 0.80 eV, against a bar of 0.40 and 1.71 for predicting no change", "least_change_taken_as_resolved": "0.8 eV"}}, "failed": {"a barrier's change between two metals on one substrate": "an error of 0.44 eV, against a bar of 0.40 and 0.38 for predicting no change", "work of separation": "an error in a change of 1.04 J/m², against a bar of 0.45 and 0.54 for predicting no change"}}, "known_limit": "Against measurements of liquid metals on crystals with a gap, this method's works of separation did worse than predicting no change. They are those of ideal, clean faces, and can be many times the measured ones, above all on diamond, SiC and nitrides. Where our DFT code holds a lanthanide's 4f shell in the core, it uses pslibrary's PAW files with an added f projector. That projector was set by agreement with VASP, so a repeat in VASP isn't wholly independent.", "warnings": ["The 4f electrons of Ho are held in the core, as for a trivalent atom, by pslibrary's PAW files with an added f projector that was set by agreement with VASP.", "Nothing tests how far the two crystals would react in time, or whether this interface could be grown. Other faces, endings or oxygen contents can give very different values."], "substrate": {"formula": "WS2", "space_group": "P6_3/mmc", "lattice_lengths_A": [3.167, 3.167, 12.419], "face": "(0001)", "cells_in_the_ending": 1, "outer_planes_before_relaxing": "S, W at 1.6 Å", "on_the_relaxed_bare_face": "each element's outermost atom lies at a depth of 0.0 Å for S and 1.6 Å for W", "hse06_gap_eV": 1.5, "r2scan_rvv10_gap_without_spin_orbit_coupling_eV": 1.11, "spin_orbit_coupling_included": true, "bare_ionisation_energy_eV": 5.46, "bare_electron_affinity_eV": 3.95}, "film": {"formula": "Ho", "space_group": "P6_3/mmc", "lattice_lengths_A": [3.595, 3.595, 5.544], "face": "(0001)", "cells_in_the_ending": 1, "outer_planes_before_relaxing": "Ho, Ho at 2.8 Å", "note": "The lattice lengths are the unstrained crystal's, and the bare levels the strained film's.", "bare_work_function_eV": 3.31}, "fit": "3 cells of Ho(0001) on 4 of WS₂(0001), with [01-10] along [11-20], in 34.8 Å² and 63 atoms; the film is strained by +1.7% and +1.7% in the plane and −1.2% along its normal", "values": {"electron_barrier_eV": 0.55, "hole_barrier_eV": 0.95, "work_of_separation_J_per_m2": 1.5, "shortest_distance_across_A": 2.7, "interface_dipole_eV": -1.2}, "standard_errors": {}, "definitions": {"electron_barrier_eV": "The substrate's conduction edge less the Fermi level.", "hole_barrier_eV": "The Fermi level less the substrate's valence edge.", "work_of_separation_J_per_m2": "The energy to part the interface into two relaxed slabs, with the film still strained.", "shortest_distance_across_A": "The shortest distance between an atom of the substrate and one of the film.", "interface_dipole_eV": "How far joining raises the film's levels against the substrate's, from where a common vacuum level puts them."}, "search": ["the learned potential PET-MAD, with D3's dispersion, relaxed 32 placings, and has a work of separation of 1.91 J/m² for this one", "WS₂ ends, before relaxing and in one cell of its face, in S, W at 1.6 Å", "Ho ends, before relaxing and in one cell of its face, in Ho, Ho at 2.8 Å", "the potential has no spin, and was given Y in place of Ho"], "other_endings": [], "bonding": "shortest distance across 2.70 Å (Ho–S, the film's atom first); contacts within 1.17 times their covalent radii and 0.7 Å of both atoms' shortest: Ho–S 20.1 per nm² at 2.70–2.89 Å", "structure": {"cell_A": [[6.335, 0.0, 0.0], [-3.167, 5.486, 0.0], [0.0, 0.0, 50.4]], "symbols": "S W S S W S S W S S W S S W S S W S S W S S W S S W S S W S S W S S W S S W S S W S S W S S W S Ho Ho Ho Ho Ho Ho Ho Ho Ho Ho Ho Ho Ho Ho Ho", "substrate_atoms": 48, "positions_from_the_learned_potential_A": [[1.58, 0.91, 7.55], [-0.0, 1.83, 9.12], [1.58, 0.91, 10.68], [-0.0, 1.83, 13.73], [1.58, 0.91, 15.29], [-0.0, 1.83, 16.85], [1.58, 0.91, 19.94], [-0.0, 1.83, 21.5], [1.58, 0.91, 23.06], [0.01, 1.82, 26.11], [1.58, 0.92, 27.7], [-0.04, 1.86, 29.28], [0.0, 3.66, 7.55], [-1.58, 4.57, 9.12], [0.0, 3.66, 10.68], [-1.58, 4.57, 13.73], [-0.0, 3.66, 15.29], [-1.58, 4.57, 16.85], [-0.0, 3.66, 19.94], [-1.58, 4.57, 21.5], [-0.0, 3.66, 23.06], [-1.59, 4.59, 26.11], [0.0, 3.67, 27.65], [-1.59, 4.54, 29.27], [4.75, 0.91, 7.55], [3.17, 1.83, 9.12], [4.75, 0.91, 10.68], [3.17, 1.83, 13.73], [4.75, 0.91, 15.29], [3.17, 1.83, 16.85], [4.75, 0.91, 19.94], [3.17, 1.83, 21.5], [4.75, 0.91, 23.06], [3.15, 1.82, 26.11], [4.75, 0.91, 27.65], [3.2, 1.85, 29.27], [3.17, 3.66, 7.55], [1.58, 4.57, 9.12], [3.17, 3.66, 10.68], [1.58, 4.57, 13.73], [3.17, 3.66, 15.29], [1.58, 4.57, 16.85], [3.17, 3.66, 19.94], [1.58, 4.57, 21.5], [3.17, 3.66, 23.06], [1.58, 4.57, 26.08], [3.16, 3.66, 27.65], [1.58, 4.58, 29.2], [4.75, 2.75, 42.85], [5.8, 0.92, 40.13], [-1.59, 2.76, 37.29], [-0.49, 0.96, 34.42], [4.74, 2.75, 31.6], [1.58, 4.58, 42.85], [2.63, 2.75, 40.13], [1.58, 4.59, 37.29], [2.65, 2.71, 34.42], [1.57, 4.58, 31.91], [1.58, 0.92, 42.85], [-0.54, 4.58, 40.13], [1.58, 0.93, 37.29], [-0.58, 4.6, 34.42], [1.58, 0.92, 31.42]], "relaxed_positions_A": [[1.58, 0.91, 7.55], [-0.0, 1.83, 9.12], [1.58, 0.91, 10.68], [0.0, 1.83, 13.73], [1.58, 0.91, 15.29], [0.0, 1.83, 16.85], [1.58, 0.91, 19.94], [0.0, 1.83, 21.5], [1.58, 0.91, 23.06], [0.02, 1.82, 26.17], [1.58, 0.92, 27.76], [-0.04, 1.86, 29.37], [0.0, 3.66, 7.55], [-1.58, 4.57, 9.12], [0.0, 3.66, 10.68], [-1.58, 4.57, 13.73], [0.0, 3.66, 15.29], [-1.58, 4.57, 16.85], [0.0, 3.66, 19.94], [-1.58, 4.57, 21.5], [0.0, 3.66, 23.06], [-1.58, 4.6, 26.16], [0.02, 3.67, 27.69], [-1.58, 4.53, 29.38], [4.75, 0.91, 7.55], [3.17, 1.83, 9.12], [4.75, 0.91, 10.68], [3.17, 1.83, 13.73], [4.75, 0.91, 15.29], [3.17, 1.83, 16.85], [4.75, 0.91, 19.94], [3.17, 1.83, 21.5], [4.75, 0.91, 23.06], [3.14, 1.82, 26.16], [4.74, 0.9, 27.69], [3.2, 1.86, 29.38], [3.17, 3.66, 7.55], [1.58, 4.57, 9.12], [3.17, 3.66, 10.68], [1.58, 4.57, 13.73], [3.17, 3.66, 15.29], [1.58, 4.57, 16.85], [3.17, 3.66, 19.94], [1.58, 4.57, 21.5], [3.17, 3.66, 23.06], [1.58, 4.58, 26.12], [3.15, 3.68, 27.69], [1.58, 4.58, 29.26], [4.74, 2.74, 42.7], [5.79, 0.91, 39.98], [-1.59, 2.75, 37.14], [-0.48, 0.99, 34.4], [4.74, 2.74, 31.63], [1.57, 4.57, 42.7], [2.63, 2.74, 39.98], [1.57, 4.58, 37.14], [2.67, 2.68, 34.41], [1.58, 4.57, 31.96], [1.57, 0.91, 42.7], [-0.54, 4.57, 39.98], [1.57, 0.92, 37.14], [-0.61, 4.6, 34.4], [1.58, 0.92, 31.43]], "largest_force_eV_per_A": 0.053}, "run_times": ["structure search with the learned potential PET-MAD and D3 (63 atoms): 82 s on 16 vCPUs (AMD EPYC).", "r²SCAN+rVV10 potentials and edges of a bulk crystal in our DFT code (6 atoms): 7 s on 16 vCPUs (AMD EPYC).", "HSE06 band edges of a bulk crystal in our DFT code (6 atoms): 10 s on 16 vCPUs (AMD EPYC).", "r²SCAN+rVV10 relaxation of a slab in our DFT code, 3 runs (15 to 63 atoms): 51 to 570 s each on 16 vCPUs (Intel Xeon).", "r²SCAN+rVV10 single point of a slab in our DFT code, 3 runs (15 to 63 atoms): 28 to 588 s each on 16 vCPUs (Intel Xeon)."]}